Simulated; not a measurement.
{"formula": "La6Au2Al", "space_group": "Immm", "property": "a calculation that gave no result", "of": {"calculation": "a core-hole calculation", "settings": {"element": "La"}}, "method": {"name": "a core-hole calculation in r²SCAN, for the crystal as relaxed in r²SCAN", "program": "VASP 6.6.1"}, "caution": "The crystal's structure or ground state is in some doubt; see the notes after the results.", "structure": {"cell": {"a": 10.574, "b": 10.026, "c": 10.788}, "sites": [["La", "8l", 0, 0.2004, 0.1574], ["La", "8m", 0.3135, 0, 0.2499], ["La", "8n", 0.3347, 0.2803, 0], ["Au", "4e", 0.1846, 0, 0], ["Au", "4i", 0, 0, 0.3623], ["Al", "2b", 0, 0.5, 0.5], ["Al", "2d", 0.5, 0, 0.5]], "relaxed_in": "r²SCAN", "starting_structure": "a guess, made by putting other elements into a known structure and scaling its cell"}, "ground_state": {"method": "r²SCAN", "program": "our DFT code", "energy_above_hull_meV_per_atom": 66, "magnetic_order": "none"}, "notes_on_the_results": {"notes": ["The electrons did not reach self-consistency.", "The remaining notes are on the crystal's structure and ground state.", "The crystal's relaxation moved far from the starting structure."]}, "run_times": {"this_calculation": ["VASP, r²SCAN ground state with its core levels (18 atoms, 192 k-points): 24 min on 16 vCPUs (AMD EPYC).", "VASP, r²SCAN ΔSCF core-level binding energy from a ground state and a core-hole run, with its SCF unconverged (36 atoms, 3×3×3 k-mesh): 2.7 h on 16 vCPUs (Intel Xeon).", "Together these used 49 vCPU-hours."]}}